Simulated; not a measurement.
{"material": "P6₃mc AlN(10-10) on P-3m1 SrZn₂P₂(10-11)", "family": "junctions of semiconductors and insulators", "design": {"substrate": "SrZn2P2", "film": "AlN", "fit": 1}, "method": "One abrupt interface between two stoichiometric slabs in vacuum, at 0 K, with the film strained to the substrate. Indices are on the axes of each space group's standard setting. Each crystal was relaxed beforehand in r²SCAN+rVV10 in VASP. The learned potential PET-MAD ranked its faces and endings, and with D3 chose the arrangement, and but for magnetic metals and some other magnets set the film's thinning and inner displacements and each slab's far face, which DFT holds as they are. r²SCAN+rVV10 in our DFT code (PAW, 480 eV, dipole correction) relaxed up to 6 Å on each side of the interface, and the same atoms of each slab alone, for up to three pairs of endings. The values are those of the pair with the highest work of separation less the cost of its two cuts, which is the potential's less what the bare slabs gain in DFT. Band edges are those of the unstrained bulk crystals in HSE06, plus any spin–orbit shift from r²SCAN in VASP, lined up by the atoms' potentials in each slab's middle, and followed to the interface along any field there.", "check_against_measurements": {"summary": "The valence offsets were compared with published measurements on 103 pairs, whatever face was measured, and the conduction offsets on 40, many of them derived from measured gaps. They were 0.91 and 0.93 eV off (root mean square). Half of the valence offsets were within 0.38 eV, but 19 missed by over 1 eV, and the worst by 3.9 eV. Sorted afterwards, those with a face that is said to be made neutral by a partly filled plane, or with a warning of a field, did no better than predicting no change, and those with a gap of over 6 eV were about 1.2 eV off. The work and the dipole are unchecked. About a fifth of the library was added after this comparison: most of its magnets, ordered alloys and semimetals, every crystal of over 24 atoms, and those with Pr, Nd or a noble gas.", "properties": {"valence offset": {"bar": "missed, with a mean error in a change of 0.92 eV, against a bar of 0.35 and 1.76 for predicting no change", "least_change_taken_as_resolved": "0.95 eV"}, "conduction offset": {"bar": "missed, with a mean error in a change of 0.70 eV, against a bar of 0.35 and 1.42 for predicting no change", "least_change_taken_as_resolved": "0.95 eV"}}}, "warnings": ["Nothing tests how far the two crystals would react in time, or whether this interface could be grown. Other faces, endings or oxygen contents can give very different values."], "substrate": {"formula": "SrZn2P2", "space_group": "P-3m1", "lattice_lengths_A": [4.068, 4.068, 7.079], "face": "(10-11)", "cells_in_the_ending": 1, "outer_planes_before_relaxing": "Zn, SrP at 0.8 Å, P at 1.1 Å, Zn at 1.9 Å", "on_the_relaxed_bare_face": "each element's outermost atom lies at a depth of 0.0 Å for Zn, 0.1 Å for P and 0.3 Å for Sr", "hse06_gap_eV": 1.45, "r2scan_rvv10_gap_without_spin_orbit_coupling_eV": 1.05, "spin_orbit_coupling_included": true, "bare_ionisation_energy_eV": 3.99, "bare_electron_affinity_eV": 2.54}, "film": {"formula": "AlN", "space_group": "P6_3mc", "lattice_lengths_A": [3.102, 3.102, 4.972], "face": "(10-10)", "cells_in_the_ending": 1, "outer_planes_before_relaxing": "AlN, AlN at 0.9 Å, AlN at 2.7 Å", "on_the_relaxed_bare_face": "each element's outermost atom lies at a depth of 0.0 Å for N and 0.2 Å for Al", "note": "The lattice lengths are the unstrained crystal's, and the bare levels the strained film's.", "hse06_gap_eV": 5.64, "r2scan_rvv10_gap_without_spin_orbit_coupling_eV": 4.88, "spin_orbit_coupling_included": false, "bare_ionisation_energy_eV": 6.88, "bare_electron_affinity_eV": 1.23}, "fit": "4 cells of AlN(10-10) on 2 of SrZn₂P₂(10-11), with [2-423] along [1-210], in 64.3 Å² and 182 atoms; the film is strained by +3.9% and +0.4% in the plane and −1.3% along its normal", "values": {"valence_offset_eV": -2.38, "conduction_offset_eV": 1.82, "work_of_separation_J_per_m2": 1.05, "shortest_distance_across_A": 2.02, "interface_dipole_eV": 0.51, "alignment": "straddling (type I), with the lower conduction edge in SrZn₂P₂ and the higher valence edge in SrZn₂P₂"}, "standard_errors": {}, "definitions": {"valence_offset_eV": "The film's valence edge less the substrate's.", "conduction_offset_eV": "The film's conduction edge less the substrate's.", "work_of_separation_J_per_m2": "The energy to part the interface into two relaxed slabs, with the film still strained.", "shortest_distance_across_A": "The shortest distance between an atom of the substrate and one of the film.", "interface_dipole_eV": "How far joining raises the film's levels against the substrate's, from where a common vacuum level puts them."}, "search": ["the learned potential PET-MAD, with D3's dispersion, relaxed 32 placings, and has a work of separation of 1.16 J/m² for this one", "SrZn₂P₂ ends, before relaxing and in one cell of its face, in Zn, SrP at 0.8 Å, P at 1.1 Å, Zn at 1.9 Å", "AlN ends, before relaxing and in one cell of its face, in AlN, AlN at 0.9 Å, AlN at 2.7 Å"], "other_endings": [], "bonding": "shortest distance across 2.02 Å (N–Zn, the film's atom first); contacts within 1.17 times their covalent radii and 0.7 Å of both atoms' shortest: N–Zn 3.1 per nm² at 2.02–2.14 Å, Al–Zn 3.1 per nm² at 2.58–2.83 Å, Al–P 4.7 per nm² at 2.60–2.66 Å, N–Sr 3.1 per nm² at 2.64–3.03 Å, Al–Sr 1.6 per nm² at 3.20 Å", "structure": {"cell_A": [[-8.136, 0.0, 0.0], [-2.034, -7.907, 0.0], [0.0, 0.0, 51.84]], "symbols": "Zn P Sr P Zn Zn P Sr P Zn Zn P Sr P Zn Zn P Sr P Zn Zn P Sr P Zn Zn P Sr P Zn Zn P Sr P Zn Zn P Sr P Zn Zn P Sr P Zn Zn P Sr P Zn Zn P Sr P Zn Zn P Sr P Zn Zn P Sr P Zn Zn P Sr P Zn Al N Al N Al N Al N Al N Al N Al N Al N Al N Al N Al N Al N Al N Al N Al N Al N Al N Al N Al N Al N Al N Al N Al N Al N Al N Al N Al N Al N Al N Al N Al N Al N Al N Al N Al N Al N Al N Al N Al N Al N Al N Al N Al N Al N Al N Al N Al N Al N Al N Al N Al N Al N Al N Al N Al N Al N", "substrate_atoms": 70, "positions_from_the_learned_potential_A": [[-6.1, -4.95, 6.64], [-4.07, -3.78, 6.82], [-6.11, -1.54, 6.97], [-6.11, -7.21, 7.19], [-4.07, -6.17, 8.07], [-4.07, -3.37, 9.25], [-6.1, -2.22, 9.98], [-6.11, -7.87, 10.2], [-4.07, -5.6, 10.41], [-6.1, -4.46, 11.11], [-6.1, -1.76, 12.4], [-4.07, -0.64, 13.15], [-4.07, -6.28, 13.33], [-6.1, -4.01, 13.51], [-4.07, -2.89, 14.27], [-4.07, -0.19, 15.55], [-4.07, -6.98, 16.3], [-6.1, -4.71, 16.49], [-4.07, -2.44, 16.67], [-6.1, -1.32, 17.42], [-4.07, -6.53, 18.7], [-6.1, -5.41, 19.46], [-4.07, -3.14, 19.64], [-6.1, -0.87, 19.82], [-6.1, -7.66, 20.58], [-6.08, -5.01, 21.88], [-4.08, -3.84, 22.6], [-6.1, -1.55, 22.7], [-6.06, -7.26, 22.97], [-4.14, -6.02, 23.82], [-4.16, -3.36, 25.04], [-6.17, -2.01, 25.52], [-3.87, -0.21, 26.24], [-4.1, -5.43, 26.25], [-6.57, -3.94, 26.69], [-2.04, -4.95, 6.64], [-8.14, -3.78, 6.82], [-2.04, -1.54, 6.97], [-2.04, -7.21, 7.19], [-8.14, -6.17, 8.07], [-8.14, -3.37, 9.25], [-2.04, -2.22, 9.98], [-2.04, -7.87, 10.2], [-8.14, -5.6, 10.41], [-2.03, -4.46, 11.11], [-2.03, -1.76, 12.4], [-8.14, -0.64, 13.15], [-8.14, -6.28, 13.33], [-2.03, -4.01, 13.51], [-8.14, -2.89, 14.27], [-8.14, -0.19, 15.55], [-8.14, -6.98, 16.3], [-2.03, -4.71, 16.49], [-8.14, -2.44, 16.67], [-2.03, -1.32, 17.42], [-8.14, -6.53, 18.7], [-2.03, -5.41, 19.46], [-8.14, -3.14, 19.64], [-2.03, -0.87, 19.82], [-2.03, -7.66, 20.58], [-2.07, -5.0, 21.88], [-8.15, -3.91, 22.58], [-2.06, -1.61, 22.83], [-2.08, -7.2, 23.01], [-8.07, -6.2, 23.71], [-8.15, -3.19, 24.82], [-1.97, -2.49, 25.98], [-2.13, -7.77, 25.98], [-7.87, -5.87, 26.06], [-1.71, -4.78, 26.78], [-5.55, -1.82, 45.03], [-6.62, -0.42, 45.2], [-7.75, -6.88, 44.5], [-8.92, -5.36, 44.47], [-4.21, -0.91, 42.6], [-7.41, -7.32, 42.62], [-6.49, -5.87, 41.79], [-7.66, -4.35, 41.81], [-5.48, -1.91, 40.0], [-6.65, -0.39, 39.98], [-7.77, -6.85, 39.13], [-8.94, -5.34, 39.15], [-4.21, -0.92, 37.35], [-7.41, -7.31, 37.33], [-6.5, -5.86, 36.48], [-7.67, -4.35, 36.5], [-5.48, -1.91, 34.7], [-6.65, -0.39, 34.68], [-7.77, -6.85, 33.83], [-8.94, -5.34, 33.85], [-4.22, -0.93, 32.05], [-7.4, -7.31, 32.02], [-6.49, -5.86, 31.18], [-7.66, -4.36, 31.22], [-5.44, -1.94, 29.3], [-6.6, -0.38, 29.32], [-7.87, -6.68, 28.57], [-9.04, -5.26, 28.69], [-8.09, -3.8, 45.03], [-1.03, -2.4, 45.2], [-8.26, -0.95, 44.5], [-3.32, -7.34, 44.47], [-6.76, -2.89, 42.6], [-7.92, -1.39, 42.62], [-9.03, -7.85, 41.79], [-2.06, -6.33, 41.81], [-8.02, -3.88, 40.0], [-1.05, -2.37, 39.98], [-8.28, -0.92, 39.13], [-3.34, -7.31, 39.15], [-6.75, -2.9, 37.35], [-7.92, -1.38, 37.33], [-9.04, -7.84, 36.48], [-2.07, -6.32, 36.5], [-8.02, -3.88, 34.7], [-1.05, -2.37, 34.68], [-8.28, -0.92, 33.83], [-3.34, -7.31, 33.85], [-6.74, -2.9, 32.05], [-7.91, -1.38, 32.01], [-9.01, -7.82, 31.22], [-2.07, -6.34, 31.23], [-8.01, -3.89, 29.43], [-1.04, -2.4, 29.44], [-8.35, -0.85, 28.98], [-3.32, -7.36, 28.64], [-2.5, -5.77, 45.03], [-3.57, -4.38, 45.2], [-2.66, -2.93, 44.5], [-3.83, -1.41, 44.47], [-9.3, -4.86, 42.6], [-2.32, -3.36, 42.62], [-1.4, -1.92, 41.79], [-2.57, -0.4, 41.81], [-2.43, -5.86, 40.0], [-3.6, -4.35, 39.98], [-2.68, -2.9, 39.13], [-3.85, -1.38, 39.15], [-9.3, -4.87, 37.35], [-2.33, -3.36, 37.33], [-1.41, -1.91, 36.48], [-2.58, -0.39, 36.5], [-2.43, -5.86, 34.7], [-3.6, -4.35, 34.68], [-2.68, -2.9, 33.83], [-3.85, -1.38, 33.85], [-9.29, -4.88, 32.06], [-2.34, -3.37, 32.04], [-1.44, -1.92, 31.25], [-2.59, -0.4, 31.22], [-2.47, -5.86, 29.44], [-3.57, -4.31, 29.37], [-2.68, -2.79, 28.55], [-3.83, -1.37, 28.55], [-5.04, -7.75, 45.03], [-6.12, -6.35, 45.2], [-5.2, -4.9, 44.5], [-6.37, -3.38, 44.47], [-3.71, -6.84, 42.6], [-4.87, -5.34, 42.62], [-3.95, -3.9, 41.79], [-5.12, -2.38, 41.81], [-4.97, -7.84, 40.0], [-6.14, -6.32, 39.98], [-5.23, -4.87, 39.13], [-6.39, -3.36, 39.15], [-3.7, -6.85, 37.35], [-4.87, -5.33, 37.33], [-3.96, -3.88, 36.48], [-5.12, -2.37, 36.5], [-4.97, -7.84, 34.7], [-6.14, -6.32, 34.68], [-5.23, -4.87, 33.83], [-6.39, -3.36, 33.85], [-3.7, -6.85, 32.06], [-4.86, -5.33, 32.01], [-3.97, -3.85, 31.19], [-5.14, -2.35, 31.17], [-4.98, -7.87, 29.4], [-6.15, -6.36, 29.32], [-5.14, -4.93, 28.59], [-6.35, -3.49, 28.61]], "relaxed_positions_A": [[-6.1, -4.95, 6.64], [-4.07, -3.78, 6.82], [-6.11, -1.54, 6.97], [-6.11, -7.21, 7.19], [-4.07, -6.17, 8.07], [-4.07, -3.37, 9.25], [-6.1, -2.22, 9.98], [-6.11, -7.87, 10.2], [-4.07, -5.6, 10.41], [-6.1, -4.46, 11.11], [-6.1, -1.76, 12.4], [-4.07, -0.64, 13.15], [-4.07, -6.28, 13.33], [-6.1, -4.01, 13.51], [-4.07, -2.89, 14.27], [-4.07, -0.19, 15.55], [-4.07, -6.98, 16.3], [-6.1, -4.71, 16.49], [-4.07, -2.44, 16.67], [-6.1, -1.32, 17.42], [-4.07, -6.53, 18.7], [-6.1, -5.41, 19.46], [-4.07, -3.14, 19.64], [-6.1, -0.87, 19.82], [-6.1, -7.66, 20.58], [-6.08, -4.99, 21.87], [-4.08, -3.82, 22.61], [-6.09, -1.54, 22.71], [-6.04, -7.25, 22.98], [-4.13, -6.01, 23.79], [-4.18, -3.36, 25.04], [-6.19, -1.99, 25.57], [-3.88, -0.19, 26.23], [-4.1, -5.42, 26.28], [-6.56, -3.94, 26.7], [-2.04, -4.95, 6.64], [-8.14, -3.78, 6.82], [-2.04, -1.54, 6.97], [-2.04, -7.21, 7.19], [-8.14, -6.17, 8.07], [-8.14, -3.37, 9.25], [-2.04, -2.22, 9.98], [-2.04, -7.87, 10.2], [-8.14, -5.6, 10.41], [-2.03, -4.46, 11.11], [-2.03, -1.76, 12.4], [-8.14, -0.64, 13.15], [-8.14, -6.28, 13.33], [-2.03, -4.01, 13.51], [-8.14, -2.89, 14.27], [-8.14, -0.19, 15.55], [-8.14, -6.98, 16.3], [-2.03, -4.71, 16.49], [-8.14, -2.44, 16.67], [-2.03, -1.32, 17.42], [-8.14, -6.53, 18.7], [-2.03, -5.41, 19.46], [-8.14, -3.14, 19.64], [-2.03, -0.87, 19.82], [-2.03, -7.66, 20.58], [-2.07, -4.98, 21.86], [-8.15, -3.91, 22.61], [-2.05, -1.59, 22.81], [-2.06, -7.18, 23.01], [-8.06, -6.2, 23.7], [-8.16, -3.19, 24.84], [-1.99, -2.49, 26.0], [-2.14, -7.74, 25.93], [-7.87, -5.87, 26.08], [-1.71, -4.79, 26.8], [-5.56, -1.81, 45.07], [-6.63, -0.41, 45.24], [-7.76, -6.87, 44.54], [-8.92, -5.35, 44.5], [-4.22, -0.9, 42.64], [-7.42, -7.3, 42.66], [-6.5, -5.86, 41.83], [-7.67, -4.34, 41.84], [-5.49, -1.9, 40.04], [-6.66, -0.38, 40.02], [-7.78, -6.84, 39.17], [-8.94, -5.32, 39.19], [-4.22, -0.91, 37.39], [-7.42, -7.3, 37.37], [-6.51, -5.85, 36.52], [-7.67, -4.34, 36.54], [-5.49, -1.9, 34.74], [-6.66, -0.38, 34.72], [-7.78, -6.84, 33.87], [-8.94, -5.32, 33.89], [-4.23, -0.92, 32.08], [-7.4, -7.3, 32.07], [-6.5, -5.85, 31.21], [-7.66, -4.34, 31.27], [-5.45, -1.93, 29.32], [-6.61, -0.37, 29.36], [-7.86, -6.68, 28.58], [-9.03, -5.26, 28.73], [-8.1, -3.78, 45.07], [-1.04, -2.39, 45.24], [-8.26, -0.94, 44.54], [-3.33, -7.33, 44.5], [-6.77, -2.88, 42.64], [-7.93, -1.37, 42.66], [-9.04, -7.84, 41.83], [-2.07, -6.32, 41.84], [-8.03, -3.87, 40.04], [-1.06, -2.36, 40.02], [-8.29, -0.91, 39.17], [-3.35, -7.3, 39.19], [-6.76, -2.88, 37.39], [-7.93, -1.37, 37.37], [-9.05, -7.83, 36.52], [-2.08, -6.31, 36.54], [-8.03, -3.87, 34.74], [-1.06, -2.36, 34.72], [-8.29, -0.91, 33.87], [-3.35, -7.3, 33.89], [-6.75, -2.89, 32.08], [-7.92, -1.37, 32.05], [-9.02, -7.81, 31.24], [-2.08, -6.33, 31.27], [-8.02, -3.89, 29.46], [-1.05, -2.39, 29.47], [-8.35, -0.85, 28.97], [-3.32, -7.36, 28.7], [-2.51, -5.76, 45.07], [-3.58, -4.36, 45.24], [-2.67, -2.91, 44.54], [-3.84, -1.4, 44.5], [-9.31, -4.85, 42.64], [-2.33, -3.35, 42.66], [-1.41, -1.91, 41.83], [-2.58, -0.39, 41.84], [-2.44, -5.85, 40.04], [-3.61, -4.34, 40.02], [-2.69, -2.88, 39.17], [-3.86, -1.37, 39.19], [-9.3, -4.86, 37.39], [-2.33, -3.35, 37.37], [-1.42, -1.9, 36.52], [-2.59, -0.38, 36.54], [-2.44, -5.85, 34.74], [-3.61, -4.34, 34.72], [-2.69, -2.88, 33.87], [-3.86, -1.37, 33.89], [-9.3, -4.87, 32.09], [-2.34, -3.36, 32.08], [-1.45, -1.91, 31.27], [-2.6, -0.39, 31.26], [-2.47, -5.85, 29.47], [-3.57, -4.3, 29.41], [-2.68, -2.78, 28.56], [-3.84, -1.36, 28.59], [-5.05, -7.74, 45.07], [-6.12, -6.34, 45.24], [-5.21, -4.89, 44.54], [-6.38, -3.37, 44.5], [-3.71, -6.83, 42.64], [-4.87, -5.33, 42.66], [-3.95, -3.89, 41.83], [-5.12, -2.36, 41.84], [-4.98, -7.83, 40.04], [-6.15, -6.31, 40.02], [-5.23, -4.86, 39.17], [-6.4, -3.35, 39.19], [-3.71, -6.84, 37.39], [-4.88, -5.32, 37.37], [-3.96, -3.87, 36.52], [-5.13, -2.36, 36.54], [-4.98, -7.83, 34.74], [-6.15, -6.31, 34.72], [-5.23, -4.86, 33.87], [-6.4, -3.35, 33.89], [-3.71, -6.84, 32.09], [-4.87, -5.32, 32.05], [-3.97, -3.85, 31.21], [-5.15, -2.35, 31.21], [-4.98, -7.87, 29.43], [-6.15, -6.35, 29.37], [-5.14, -4.92, 28.62], [-6.36, -3.49, 28.65]], "largest_force_eV_per_A": 0.052}, "run_times": ["structure search with the learned potential PET-MAD and D3 (182 atoms): 320 s on 16 vCPUs (AMD EPYC).", "r²SCAN+rVV10 potentials and edges of a bulk crystal in our DFT code, 2 runs (4 to 5 atoms): 4 to 5 s each on 16 vCPUs (AMD EPYC).", "HSE06 band edges of a bulk crystal in our DFT code, 2 runs (4 to 5 atoms): 8 to 10 s each on 16 vCPUs (Intel Xeon).", "r²SCAN+rVV10 relaxation of a slab in our DFT code, 3 runs (70 to 182 atoms): 32 to 1,060 s each on 16 vCPUs (AMD EPYC, Intel Xeon).", "r²SCAN+rVV10 single point of a slab in our DFT code, 3 runs (70 to 182 atoms): 60 to 370 s each on 16 vCPUs (AMD EPYC, Intel Xeon)."]}